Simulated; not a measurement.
{"series": "Paramagnetic pairs with Ca on a site of Zr in monoclinic ZrO₂, at the charge -1", "what_changes": "its partner (a small v is a vacancy)", "about": "These values are gathered from the members' own records, and the series may have further members that aren't given here. A pair of members is compared in the methods that have both. The methods disagree on it if two put it in opposite orders, each by more than any stated margin, and it's otherwise too close to tell if one is within that margin. Signs are counted likewise. A percentage is null where the mean size is within the margin. Agreement between methods doesn't show that they're right.", "quantities": [{"quantity": "the principal hyperfine coupling of ¹⁷O, for the shell and along the axis where it's largest in HSE06, in MHz", "methods_and_checks": ["These are calculated by DFT in VASP, in HSE06, a dielectric-dependent PBE0, r²SCAN and PBEsol, all at HSE06's static structure, with no spin–orbit coupling. Even in the hybrids, a small isotropic part can be off by tens of per cent or more for that reason, as each record's tests on radicals show. Each cell has one k-point. For the same spin density a coupling goes as 1/S. Against measured couplings, HSE06's median error in size was 7% for nuclei other than transition-metal guests' own, which passed our check, and 39% for those, which missed it: d³ and d⁵ ions were too small, and the d⁷ and d⁸ ions of Co, Ni and Cu too large."], "members": [{"member": "C_O, S = 1/2", "note": "on site 2 of O's 2 kinds (3 Zr at a mean 2.09 Å in the crystal); a small coupling of Zr is rough", "HSE06": -34.4, "DD-PBE0": -33.8, "r²SCAN": -44.0, "PBEsol": -29.3}, {"member": "Ge_Zr, S = 1/2", "note": "a small coupling of Zr is rough; never the lowest charge", "HSE06": -225.0, "DD-PBE0": -218.0, "r²SCAN": -241.0, "PBEsol": -181.0}, {"member": "Hf_Zr, S = 1/2", "note": "a small coupling of Zr is rough; never the lowest charge", "HSE06": -291.0, "DD-PBE0": -282.0, "r²SCAN": -308.0, "PBEsol": -181.0}, {"member": "Si_Zr, S = 1/2", "note": "a small coupling of Zr is rough; never the lowest charge", "HSE06": -278.0, "DD-PBE0": -269.0, "r²SCAN": -301.0, "PBEsol": -219.0}, {"member": "Ti_Zr, S = 1/2", "note": "a small coupling of Zr is rough; never the lowest charge", "HSE06": -256.0, "DD-PBE0": -248.0, "r²SCAN": -275.0, "PBEsol": -201.0}, {"member": "v_O, S = 1/2", "note": "on site 2 of O's 2 kinds (3 Zr at a mean 2.09 Å in the crystal); a small coupling of Zr is rough; the PAW file's error in its metal's a is large", "HSE06": -10.4, "DD-PBE0": -10.3, "r²SCAN": -12.5, "PBEsol": -9.01}], "agreement": {"margin": 1.0, "all methods": {"on_each_member's_sign": {"agree": 6, "disagree": 0}, "on_each_pair's_order": {"agree": 12, "disagree": 2, "too_close_to_tell": 1}}, "DD-PBE0 against HSE06": {"on_each_member's_sign": {"agree": 6, "disagree": 0}, "on_each_pair's_order": {"agree": 15, "disagree": 0}, "mean_difference": 5.62, "mean_absolute_difference_as_percent_of_the_mean_size": 3.1, "mean_absolute_difference_in_changes_between_members_as_percent_of_their_mean_size": 3.3}, "r²SCAN against HSE06": {"on_each_member's_sign": {"agree": 6, "disagree": 0}, "on_each_pair's_order": {"agree": 15, "disagree": 0}, "mean_difference": -14.5, "mean_absolute_difference_as_percent_of_the_mean_size": 7.9, "mean_absolute_difference_in_changes_between_members_as_percent_of_their_mean_size": 6.2}, "PBEsol against HSE06": {"on_each_member's_sign": {"agree": 6, "disagree": 0}, "on_each_pair's_order": {"agree": 12, "disagree": 2, "too_close_to_tell": 1}, "mean_difference": 45.7, "mean_absolute_difference_as_percent_of_the_mean_size": 25.1, "mean_absolute_difference_in_changes_between_members_as_percent_of_their_mean_size": 33.1}}}, {"quantity": "the principal hyperfine coupling of ⁹¹Zr, for the shell and along the axis where it's largest in HSE06, in MHz", "methods_and_checks": ["These are calculated by DFT in VASP, in HSE06, a dielectric-dependent PBE0, r²SCAN and PBEsol, all at HSE06's static structure, with no spin–orbit coupling. Even in the hybrids, a small isotropic part can be off by tens of per cent or more for that reason, as each record's tests on radicals show. Each cell has one k-point. For the same spin density a coupling goes as 1/S. Against measured couplings, HSE06's median error in size was 7% for nuclei other than transition-metal guests' own, which passed our check, and 39% for those, which missed it: d³ and d⁵ ions were too small, and the d⁷ and d⁸ ions of Co, Ni and Cu too large."], "members": [{"member": "C_O, S = 1/2", "note": "on site 2 of O's 2 kinds (3 Zr at a mean 2.09 Å in the crystal); a small coupling of Zr is rough", "HSE06": -20.2, "DD-PBE0": -20.5, "r²SCAN": -19.2, "PBEsol": -23.2}, {"member": "Ge_Zr, S = 1/2", "note": "a small coupling of Zr is rough; never the lowest charge", "HSE06": 14.3, "DD-PBE0": 13.0, "r²SCAN": 11.9, "PBEsol": 9.43}, {"member": "Hf_Zr, S = 1/2", "note": "a small coupling of Zr is rough; never the lowest charge", "HSE06": 14.0, "DD-PBE0": 12.7, "r²SCAN": 12.7, "PBEsol": 10.1}, {"member": "Si_Zr, S = 1/2", "note": "a small coupling of Zr is rough; never the lowest charge", "HSE06": 13.0, "DD-PBE0": 12.0, "r²SCAN": 11.4, "PBEsol": 9.81}, {"member": "Ti_Zr, S = 1/2", "note": "a small coupling of Zr is rough; never the lowest charge", "HSE06": 14.0, "DD-PBE0": 13.0, "r²SCAN": 11.7, "PBEsol": 9.63}, {"member": "v_O, S = 1/2", "note": "on site 2 of O's 2 kinds (3 Zr at a mean 2.09 Å in the crystal); a small coupling of Zr is rough; the PAW file's error in its metal's a is large", "HSE06": -125.0, "DD-PBE0": -125.0, "r²SCAN": -125.0, "PBEsol": -128.0}], "agreement": {"margin": 1.0, "all methods": {"on_each_member's_sign": {"agree": 6, "disagree": 0}, "on_each_pair's_order": {"agree": 9, "disagree": 0, "too_close_to_tell": 6}}, "DD-PBE0 against HSE06": {"on_each_member's_sign": {"agree": 6, "disagree": 0}, "on_each_pair's_order": {"agree": 9, "disagree": 0, "too_close_to_tell": 6}, "mean_difference": -0.817, "mean_absolute_difference_as_percent_of_the_mean_size": 2.4, "mean_absolute_difference_in_changes_between_members_as_percent_of_their_mean_size": 1.2}, "r²SCAN against HSE06": {"on_each_member's_sign": {"agree": 6, "disagree": 0}, "on_each_pair's_order": {"agree": 9, "disagree": 0, "too_close_to_tell": 6}, "mean_difference": -1.1, "mean_absolute_difference_as_percent_of_the_mean_size": 4.3, "mean_absolute_difference_in_changes_between_members_as_percent_of_their_mean_size": 3.0}, "PBEsol against HSE06": {"on_each_member's_sign": {"agree": 6, "disagree": 0}, "on_each_pair's_order": {"agree": 9, "disagree": 0, "too_close_to_tell": 6}, "mean_difference": -3.72, "mean_absolute_difference_as_percent_of_the_mean_size": 11.1, "mean_absolute_difference_in_changes_between_members_as_percent_of_their_mean_size": 1.8}}}]}